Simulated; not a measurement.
{"series": "On fluorinated monoclinic ZrO₂(-111), with 18.0 F per nm², one Zr atom takes 1 of a neutral base", "what_changes": "the ligand", "about": "These values are gathered from the members' own records, and the series may have further members that aren't given here. A pair of members is compared in the methods that have both. The methods disagree on it if two put it in opposite orders, each by more than any stated margin, and it's otherwise too close to tell if one is within that margin. Signs are counted likewise. A percentage is null where the mean size is within the margin. Agreement between methods doesn't show that they're right.", "quantities": [{"quantity": "the energy to take up the last ligand, in eV", "methods_and_checks": ["A model of a step in thermal atomic layer etching. Materials and reagents are varied systematically, so this pair needn't be a known or workable etch. Each value is the energy of its equation's right side less the left, so a large positive one is a very unfavourable step. What isn't in square brackets is a gas. Each gas is the one written molecule, though some would condense or form dimers, as those of Al and Ga do strongly. Plane-wave PAW DFT, with no zero-point terms. Learned potentials proposed the structures, r²SCAN+rVV10 converged them, and any other method is a single point on those. RPBE has no dispersion term, so can put a state that dispersion binds, as it does a large adsorbed molecule, far too high. This sort of step hasn't been checked against measurements on surfaces. With two or more ligands on the atom, one search alone can miss a far lower form. "], "members": [{"member": "CH₃CN", "note": "[surface] + CH₃CN → [Zr with 1 CH₃CN]. It starts from a rebuilt surface, 0.85 eV below the prepared one in r²SCAN+rVV10, in which the Zr atom has already come out onto the surface, 6.4 Å from its site, and has 6 F as neighbours. An O and an F have also traded sites 8 Å from that atom, which gives 0.2 eV of that gain. With 1 CH₃CN, 1 of the surface's own O has changed site. That state's energy includes this, on which the methods can differ much. The whole face can rebuild to a lower form. Its own record lists a doubt.", "r²SCAN+rVV10": -1.66, "HSE06-D3(BJ)": -1.65, "rev-vdW-DF2": -1.36, "RPBE": -0.12, "ωB97M-V": -1.71}, {"member": "CO", "note": "[surface] + CO → [Zr with 1 CO]. It starts from a rebuilt surface, 0.85 eV below the prepared one in r²SCAN+rVV10, in which the Zr atom has already come out onto the surface, 6.4 Å from its site, and has 6 F as neighbours. An O and an F have also traded sites 8 Å from that atom, which gives 0.2 eV of that gain. With 1 CO, 1 of the surface's own O has changed site. That state's energy includes this, on which the methods can differ much. The whole face can rebuild to a lower form. Its own record lists a doubt.", "r²SCAN+rVV10": -0.39, "HSE06-D3(BJ)": -0.37, "rev-vdW-DF2": -0.21, "RPBE": 0.66, "ωB97M-V": -0.39}, {"member": "DME", "note": "[surface] + DME → [Zr with 1 DME]. It starts from a rebuilt surface, 0.85 eV below the prepared one in r²SCAN+rVV10, in which the Zr atom has already come out onto the surface, 6.4 Å from its site, and has 6 F as neighbours. An O and an F have also traded sites 8 Å from that atom, which gives 0.2 eV of that gain. With 1 DME, 1 of the surface's own O has changed site. That state's energy includes this, on which the methods can differ much. With 1 DME, the Zr atom has moved 6.4 Å from its place in the rebuilt surface. DME is 1,2-dimethoxyethane. The whole face can rebuild to a lower form. Its own record lists a doubt.", "r²SCAN+rVV10": -2.24, "HSE06-D3(BJ)": -1.99, "rev-vdW-DF2": -1.72, "RPBE": 0.5, "ωB97M-V": -2.4}, {"member": "NH₃", "note": "[surface] + NH₃ → [Zr with 1 NH₃]. It starts from a rebuilt surface, 0.85 eV below the prepared one in r²SCAN+rVV10, in which the Zr atom has already come out onto the surface, 6.4 Å from its site, and has 6 F as neighbours. An O and an F have also traded sites 8 Å from that atom, which gives 0.2 eV of that gain. With 1 NH₃, 1 of the surface's own O has changed site. That state's energy includes this, on which the methods can differ much. The whole face can rebuild to a lower form. Its own record lists a doubt.", "r²SCAN+rVV10": -1.6, "HSE06-D3(BJ)": -1.58, "rev-vdW-DF2": -1.34, "RPBE": -0.32, "ωB97M-V": -1.66}, {"member": "NMe₃", "note": "[surface] + NMe₃ → [Zr with 1 NMe₃]. It starts from a rebuilt surface, 0.85 eV below the prepared one in r²SCAN+rVV10, in which the Zr atom has already come out onto the surface, 6.4 Å from its site, and has 6 F as neighbours. An O and an F have also traded sites 8 Å from that atom, which gives 0.2 eV of that gain. With 1 NMe₃, 1 of the surface's own O has changed site. That state's energy includes this, on which the methods can differ much. NMe₃ is trimethylamine. The whole face can rebuild to a lower form. Its own record lists a doubt.", "r²SCAN+rVV10": -1.66, "HSE06-D3(BJ)": -1.61, "rev-vdW-DF2": -1.33, "RPBE": 0.05, "ωB97M-V": -1.76}, {"member": "N₂H₄", "note": "[surface] + N₂H₄ → [Zr with 1 N₂H₄]. It starts from a rebuilt surface, 0.85 eV below the prepared one in r²SCAN+rVV10, in which the Zr atom has already come out onto the surface, 6.4 Å from its site, and has 6 F as neighbours. An O and an F have also traded sites 8 Å from that atom, which gives 0.2 eV of that gain. With 1 N₂H₄, 1 of the surface's own O has changed site. That state's energy includes this, on which the methods can differ much. With 1 N₂H₄, the Zr atom has moved 6.4 Å from its place in the rebuilt surface. The whole face can rebuild to a lower form. Its own record lists a doubt.", "r²SCAN+rVV10": -2.03, "HSE06-D3(BJ)": -1.78, "rev-vdW-DF2": -1.57, "RPBE": 0.13, "ωB97M-V": -2.04}, {"member": "PEt₃", "note": "[surface] + PEt₃ → [Zr with 1 PEt₃]. It starts from a rebuilt surface, 0.85 eV below the prepared one in r²SCAN+rVV10, in which the Zr atom has already come out onto the surface, 6.4 Å from its site, and has 6 F as neighbours. An O and an F have also traded sites 8 Å from that atom, which gives 0.2 eV of that gain. With 1 PEt₃, 1 of the surface's own O has changed site. That state's energy includes this, on which the methods can differ much. PEt₃ is triethylphosphine. By a learned potential, the surface with 1 PEt₃ on its Zr atom is metastable by about 0.3 eV. The whole face can rebuild to a lower form. Its own record lists a doubt.", "r²SCAN+rVV10": -1.77, "HSE06-D3(BJ)": -1.88, "rev-vdW-DF2": -1.42, "RPBE": 0.07, "ωB97M-V": -1.81}, {"member": "PMe₃", "note": "[surface] + PMe₃ → [Zr with 1 PMe₃]. It starts from a rebuilt surface, 0.85 eV below the prepared one in r²SCAN+rVV10, in which the Zr atom has already come out onto the surface, 6.4 Å from its site, and has 6 F as neighbours. An O and an F have also traded sites 8 Å from that atom, which gives 0.2 eV of that gain. With 1 PMe₃, 1 of the surface's own O has changed site. That state's energy includes this, on which the methods can differ much. With 1 PMe₃, the Zr atom has moved 6.7 Å from its place in the rebuilt surface. PMe₃ is trimethylphosphine. By a learned potential, the surface with 1 PMe₃ on its Zr atom is metastable by about 0.2 eV. The whole face can rebuild to a lower form. Its own record lists a doubt.", "r²SCAN+rVV10": -1.61, "HSE06-D3(BJ)": -1.68, "rev-vdW-DF2": -1.3, "RPBE": 0.09, "ωB97M-V": -1.65}, {"member": "THF", "note": "[surface] + THF → [Zr with 1 THF]. It starts from a rebuilt surface, 0.85 eV below the prepared one in r²SCAN+rVV10, in which the Zr atom has already come out onto the surface, 6.4 Å from its site, and has 6 F as neighbours. An O and an F have also traded sites 8 Å from that atom, which gives 0.2 eV of that gain. With 1 THF, 1 of the surface's own O has changed site. That state's energy includes this, on which the methods can differ much. THF is tetrahydrofuran. The whole face can rebuild to a lower form. Its own record lists a doubt.", "r²SCAN+rVV10": -1.85, "HSE06-D3(BJ)": -1.79, "rev-vdW-DF2": -1.52, "RPBE": -0.04, "ωB97M-V": -1.95}, {"member": "TMEDA", "note": "[surface] + TMEDA → [Zr with 1 TMEDA]. It starts from a rebuilt surface, 0.85 eV below the prepared one in r²SCAN+rVV10, in which the Zr atom has already come out onto the surface, 6.4 Å from its site, and has 6 F as neighbours. An O and an F have also traded sites 8 Å from that atom, which gives 0.2 eV of that gain. With 1 TMEDA, 1 of the surface's own O has changed site. That state's energy includes this, on which the methods can differ much. With 1 TMEDA, the Zr atom has moved 6.5 Å from its place in the rebuilt surface. TMEDA is tetramethylethylenediamine. The whole face can rebuild to a lower form. Its own record lists a doubt.", "r²SCAN+rVV10": -2.96, "HSE06-D3(BJ)": -2.72, "rev-vdW-DF2": -2.38, "RPBE": 0.13, "ωB97M-V": -3.1}, {"member": "py", "note": "[surface] + pyridine → [Zr with 1 py]. It starts from a rebuilt surface, 0.85 eV below the prepared one in r²SCAN+rVV10, in which the Zr atom has already come out onto the surface, 6.4 Å from its site, and has 6 F as neighbours. An O and an F have also traded sites 8 Å from that atom, which gives 0.2 eV of that gain. With 1 py, 1 of the surface's own O has changed site. That state's energy includes this, on which the methods can differ much. With 1 py, the Zr atom has moved 6.8 Å from its place in the rebuilt surface. py is pyridine. The whole face can rebuild to a lower form. Its own record lists a doubt.", "r²SCAN+rVV10": -1.97, "HSE06-D3(BJ)": -1.98, "rev-vdW-DF2": -1.68, "RPBE": -0.11, "ωB97M-V": -2.1}], "agreement": {"margin": 0.03, "all methods but RPBE": {"on_each_member's_sign": {"agree": 11, "disagree": 0}, "on_each_pair's_order": {"agree": 44, "disagree": 6, "too_close_to_tell": 5}}, "all methods": {"on_each_member's_sign": {"agree": 4, "disagree": 7}, "on_each_pair's_order": {"agree": 17, "disagree": 33, "too_close_to_tell": 5}}, "HSE06-D3(BJ) against r²SCAN+rVV10": {"on_each_member's_sign": {"agree": 11, "disagree": 0}, "on_each_pair's_order": {"agree": 45, "disagree": 4, "too_close_to_tell": 6}, "mean_difference": 0.0645, "mean_absolute_difference_as_percent_of_the_mean_size": 5.5, "mean_absolute_difference_in_changes_between_members_as_percent_of_their_mean_size": 22.7}, "rev-vdW-DF2 against r²SCAN+rVV10": {"on_each_member's_sign": {"agree": 11, "disagree": 0}, "on_each_pair's_order": {"agree": 49, "disagree": 1, "too_close_to_tell": 5}, "mean_difference": 0.355, "mean_absolute_difference_as_percent_of_the_mean_size": 19.8, "mean_absolute_difference_in_changes_between_members_as_percent_of_their_mean_size": 21.0}, "ωB97M-V against r²SCAN+rVV10": {"on_each_member's_sign": {"agree": 11, "disagree": 0}, "on_each_pair's_order": {"agree": 52, "disagree": 1, "too_close_to_tell": 2}, "mean_difference": -0.0755, "mean_absolute_difference_as_percent_of_the_mean_size": 4.2, "mean_absolute_difference_in_changes_between_members_as_percent_of_their_mean_size": 10.1}, "RPBE against r²SCAN+rVV10": {"on_each_member's_sign": {"agree": 4, "disagree": 7}, "on_each_pair's_order": {"agree": 20, "disagree": 29, "too_close_to_tell": 6}, "mean_difference": 1.89, "mean_absolute_difference_as_percent_of_the_mean_size": 105.3, "mean_absolute_difference_in_changes_between_members_as_percent_of_their_mean_size": 105.0}}}, {"quantity": "the energy for the atom to leave with its ligands, in eV", "methods_and_checks": ["A model of a step in thermal atomic layer etching. Materials and reagents are varied systematically, so this pair needn't be a known or workable etch. Each value is the energy of its equation's right side less the left, so a large positive one is a very unfavourable step. What isn't in square brackets is a gas. Each gas is the one written molecule, though some would condense or form dimers, as those of Al and Ga do strongly. Plane-wave PAW DFT, with no zero-point terms. Learned potentials proposed the structures, r²SCAN+rVV10 converged them, and any other method is a single point on those. RPBE has no dispersion term, so can put a state that dispersion binds, as it does a large adsorbed molecule, far too high. This sort of step hasn't been checked against measurements on surfaces. With two or more ligands on the atom, one search alone can miss a far lower form. "], "members": [{"member": "CH₃CN", "note": "[Zr with 1 CH₃CN] → [vacancy] + ZrF₄(CH₃CN). It starts from a rebuilt surface, 0.85 eV below the prepared one in r²SCAN+rVV10, in which the Zr atom has already come out onto the surface, 6.4 Å from its site, and has 6 F as neighbours. An O and an F have also traded sites 8 Å from that atom, which gives 0.2 eV of that gain. With 1 CH₃CN, 1 of the surface's own O has changed site. That state's energy includes this, on which the methods can differ much. The whole face can rebuild to a lower form. Its own record lists a doubt.", "r²SCAN+rVV10": 3.5, "HSE06-D3(BJ)": 3.36, "rev-vdW-DF2": 2.75, "RPBE": 0.55, "ωB97M-V": 3.62}, {"member": "CO", "note": "[Zr with 1 CO] → [vacancy] + ZrF₄(CO). It starts from a rebuilt surface, 0.85 eV below the prepared one in r²SCAN+rVV10, in which the Zr atom has already come out onto the surface, 6.4 Å from its site, and has 6 F as neighbours. An O and an F have also traded sites 8 Å from that atom, which gives 0.2 eV of that gain. With 1 CO, 1 of the surface's own O has changed site. That state's energy includes this, on which the methods can differ much. The whole face can rebuild to a lower form. Its own record lists a doubt.", "r²SCAN+rVV10": 2.71, "HSE06-D3(BJ)": 2.54, "rev-vdW-DF2": 2.03, "RPBE": 0.13, "ωB97M-V": 2.8}, {"member": "DME", "note": "[Zr with 1 DME] → [vacancy] + ZrF₄(DME). It starts from a rebuilt surface, 0.85 eV below the prepared one in r²SCAN+rVV10, in which the Zr atom has already come out onto the surface, 6.4 Å from its site, and has 6 F as neighbours. An O and an F have also traded sites 8 Å from that atom, which gives 0.2 eV of that gain. With 1 DME, 1 of the surface's own O has changed site. That state's energy includes this, on which the methods can differ much. With 1 DME, the Zr atom has moved 6.4 Å from its place in the rebuilt surface. The whole face can rebuild to a lower form. Its own record lists a doubt.", "r²SCAN+rVV10": 3.46, "HSE06-D3(BJ)": 3.26, "rev-vdW-DF2": 2.64, "RPBE": -0.06, "ωB97M-V": 3.67}, {"member": "NH₃", "note": "[Zr with 1 NH₃] → [vacancy] + ZrF₄(NH₃). It starts from a rebuilt surface, 0.85 eV below the prepared one in r²SCAN+rVV10, in which the Zr atom has already come out onto the surface, 6.4 Å from its site, and has 6 F as neighbours. An O and an F have also traded sites 8 Å from that atom, which gives 0.2 eV of that gain. With 1 NH₃, 1 of the surface's own O has changed site. That state's energy includes this, on which the methods can differ much. The whole face can rebuild to a lower form. Its own record lists a doubt.", "r²SCAN+rVV10": 3.2, "HSE06-D3(BJ)": 3.04, "rev-vdW-DF2": 2.5, "RPBE": 0.53, "ωB97M-V": 3.32}, {"member": "NMe₃", "note": "[Zr with 1 NMe₃] → [vacancy] + ZrF₄(NMe₃). It starts from a rebuilt surface, 0.85 eV below the prepared one in r²SCAN+rVV10, in which the Zr atom has already come out onto the surface, 6.4 Å from its site, and has 6 F as neighbours. An O and an F have also traded sites 8 Å from that atom, which gives 0.2 eV of that gain. With 1 NMe₃, 1 of the surface's own O has changed site. That state's energy includes this, on which the methods can differ much. The whole face can rebuild to a lower form. Its own record lists a doubt.", "r²SCAN+rVV10": 3.08, "HSE06-D3(BJ)": 2.97, "rev-vdW-DF2": 2.37, "RPBE": 0.27, "ωB97M-V": 3.24}, {"member": "N₂H₄", "note": "[Zr with 1 N₂H₄] → [vacancy] + ZrF₄(N₂H₄). It starts from a rebuilt surface, 0.85 eV below the prepared one in r²SCAN+rVV10, in which the Zr atom has already come out onto the surface, 6.4 Å from its site, and has 6 F as neighbours. An O and an F have also traded sites 8 Å from that atom, which gives 0.2 eV of that gain. With 1 N₂H₄, 1 of the surface's own O has changed site. That state's energy includes this, on which the methods can differ much. With 1 N₂H₄, the Zr atom has moved 6.4 Å from its place in the rebuilt surface. The whole face can rebuild to a lower form. Its own record lists a doubt.", "r²SCAN+rVV10": 3.57, "HSE06-D3(BJ)": 3.21, "rev-vdW-DF2": 2.69, "RPBE": 0.1, "ωB97M-V": 3.66}, {"member": "PEt₃", "note": "[Zr with 1 PEt₃] → [vacancy] + ZrF₄(PEt₃). It starts from a rebuilt surface, 0.85 eV below the prepared one in r²SCAN+rVV10, in which the Zr atom has already come out onto the surface, 6.4 Å from its site, and has 6 F as neighbours. An O and an F have also traded sites 8 Å from that atom, which gives 0.2 eV of that gain. With 1 PEt₃, 1 of the surface's own O has changed site. That state's energy includes this, on which the methods can differ much. By a learned potential, the surface with 1 PEt₃ on its Zr atom is metastable by about 0.3 eV. The whole face can rebuild to a lower form. Its own record lists a doubt.", "r²SCAN+rVV10": 3.44, "HSE06-D3(BJ)": 3.36, "rev-vdW-DF2": 2.67, "RPBE": 0.31, "ωB97M-V": 3.57}, {"member": "PMe₃", "note": "[Zr with 1 PMe₃] → [vacancy] + ZrF₄(PMe₃). It starts from a rebuilt surface, 0.85 eV below the prepared one in r²SCAN+rVV10, in which the Zr atom has already come out onto the surface, 6.4 Å from its site, and has 6 F as neighbours. An O and an F have also traded sites 8 Å from that atom, which gives 0.2 eV of that gain. With 1 PMe₃, 1 of the surface's own O has changed site. That state's energy includes this, on which the methods can differ much. With 1 PMe₃, the Zr atom has moved 6.7 Å from its place in the rebuilt surface. By a learned potential, the surface with 1 PMe₃ on its Zr atom is metastable by about 0.2 eV. The whole face can rebuild to a lower form. Its own record lists a doubt.", "r²SCAN+rVV10": 3.35, "HSE06-D3(BJ)": 3.23, "rev-vdW-DF2": 2.61, "ωB97M-V": 3.49}, {"member": "THF", "note": "[Zr with 1 THF] → [vacancy] + ZrF₄(THF). It starts from a rebuilt surface, 0.85 eV below the prepared one in r²SCAN+rVV10, in which the Zr atom has already come out onto the surface, 6.4 Å from its site, and has 6 F as neighbours. An O and an F have also traded sites 8 Å from that atom, which gives 0.2 eV of that gain. With 1 THF, 1 of the surface's own O has changed site. That state's energy includes this, on which the methods can differ much. The whole face can rebuild to a lower form. Its own record lists a doubt.", "r²SCAN+rVV10": 3.46, "HSE06-D3(BJ)": 3.32, "rev-vdW-DF2": 2.73, "RPBE": 0.44, "ωB97M-V": 3.62}, {"member": "TMEDA", "note": "[Zr with 1 TMEDA] → [vacancy] + ZrF₄(TMEDA). It starts from a rebuilt surface, 0.85 eV below the prepared one in r²SCAN+rVV10, in which the Zr atom has already come out onto the surface, 6.4 Å from its site, and has 6 F as neighbours. An O and an F have also traded sites 8 Å from that atom, which gives 0.2 eV of that gain. With 1 TMEDA, 1 of the surface's own O has changed site. That state's energy includes this, on which the methods can differ much. With 1 TMEDA, the Zr atom has moved 6.5 Å from its place in the rebuilt surface. The whole face can rebuild to a lower form. Its own record lists a doubt.", "r²SCAN+rVV10": 3.58, "HSE06-D3(BJ)": 3.35, "rev-vdW-DF2": 2.72, "RPBE": -0.14, "ωB97M-V": 3.74}, {"member": "py", "note": "[Zr with 1 py] → [vacancy] + ZrF₄(py). It starts from a rebuilt surface, 0.85 eV below the prepared one in r²SCAN+rVV10, in which the Zr atom has already come out onto the surface, 6.4 Å from its site, and has 6 F as neighbours. An O and an F have also traded sites 8 Å from that atom, which gives 0.2 eV of that gain. With 1 py, 1 of the surface's own O has changed site. That state's energy includes this, on which the methods can differ much. With 1 py, the Zr atom has moved 6.8 Å from its place in the rebuilt surface. The whole face can rebuild to a lower form. Its own record lists a doubt.", "r²SCAN+rVV10": 3.49, "HSE06-D3(BJ)": 3.38, "rev-vdW-DF2": 2.77, "RPBE": 0.36, "ωB97M-V": 3.68}]}, {"quantity": "the energy of the whole removal from this site, in eV", "methods_and_checks": ["A model of a step in thermal atomic layer etching. Materials and reagents are varied systematically, so this pair needn't be a known or workable etch. Each value is the energy of its equation's right side less the left, so a large positive one is a very unfavourable step. What isn't in square brackets is a gas. Each gas is the one written molecule, though some would condense or form dimers, as those of Al and Ga do strongly. Plane-wave PAW DFT, with no zero-point terms. Learned potentials proposed the structures, r²SCAN+rVV10 converged them, and any other method is a single point on those. RPBE has no dispersion term, so can put a state that dispersion binds, as it does a large adsorbed molecule, far too high. This sort of step hasn't been checked against measurements on surfaces. With two or more ligands on the atom, one search alone can miss a far lower form. "], "members": [{"member": "CH₃CN", "note": "[surface] + CH₃CN → [vacancy] + ZrF₄(CH₃CN). It starts from a rebuilt surface, 0.85 eV below the prepared one in r²SCAN+rVV10, in which the Zr atom has already come out onto the surface, 6.4 Å from its site, and has 6 F as neighbours. An O and an F have also traded sites 8 Å from that atom, which gives 0.2 eV of that gain. The whole face can rebuild to a lower form. Its own record lists a doubt.", "r²SCAN+rVV10": 1.85, "HSE06-D3(BJ)": 1.71, "rev-vdW-DF2": 1.39, "RPBE": 0.42, "ωB97M-V": 1.91}, {"member": "CO", "note": "[surface] + CO → [vacancy] + ZrF₄(CO). It starts from a rebuilt surface, 0.85 eV below the prepared one in r²SCAN+rVV10, in which the Zr atom has already come out onto the surface, 6.4 Å from its site, and has 6 F as neighbours. An O and an F have also traded sites 8 Å from that atom, which gives 0.2 eV of that gain. The whole face can rebuild to a lower form. Its own record lists a doubt.", "r²SCAN+rVV10": 2.32, "HSE06-D3(BJ)": 2.17, "rev-vdW-DF2": 1.82, "RPBE": 0.79, "ωB97M-V": 2.41}, {"member": "DME", "note": "[surface] + DME → [vacancy] + ZrF₄(DME). It starts from a rebuilt surface, 0.85 eV below the prepared one in r²SCAN+rVV10, in which the Zr atom has already come out onto the surface, 6.4 Å from its site, and has 6 F as neighbours. An O and an F have also traded sites 8 Å from that atom, which gives 0.2 eV of that gain. The whole face can rebuild to a lower form. Its own record lists a doubt.", "r²SCAN+rVV10": 1.22, "HSE06-D3(BJ)": 1.27, "rev-vdW-DF2": 0.91, "RPBE": 0.44, "ωB97M-V": 1.26}, {"member": "NH₃", "note": "[surface] + NH₃ → [vacancy] + ZrF₄(NH₃). It starts from a rebuilt surface, 0.85 eV below the prepared one in r²SCAN+rVV10, in which the Zr atom has already come out onto the surface, 6.4 Å from its site, and has 6 F as neighbours. An O and an F have also traded sites 8 Å from that atom, which gives 0.2 eV of that gain. The whole face can rebuild to a lower form. Its own record lists a doubt.", "r²SCAN+rVV10": 1.6, "HSE06-D3(BJ)": 1.46, "rev-vdW-DF2": 1.16, "RPBE": 0.21, "ωB97M-V": 1.66}, {"member": "NMe₃", "note": "[surface] + NMe₃ → [vacancy] + ZrF₄(NMe₃). It starts from a rebuilt surface, 0.85 eV below the prepared one in r²SCAN+rVV10, in which the Zr atom has already come out onto the surface, 6.4 Å from its site, and has 6 F as neighbours. An O and an F have also traded sites 8 Å from that atom, which gives 0.2 eV of that gain. The whole face can rebuild to a lower form. Its own record lists a doubt.", "r²SCAN+rVV10": 1.43, "HSE06-D3(BJ)": 1.35, "rev-vdW-DF2": 1.04, "RPBE": 0.31, "ωB97M-V": 1.48}, {"member": "N₂H₄", "note": "[surface] + N₂H₄ → [vacancy] + ZrF₄(N₂H₄). It starts from a rebuilt surface, 0.85 eV below the prepared one in r²SCAN+rVV10, in which the Zr atom has already come out onto the surface, 6.4 Å from its site, and has 6 F as neighbours. An O and an F have also traded sites 8 Å from that atom, which gives 0.2 eV of that gain. The whole face can rebuild to a lower form. Its own record lists a doubt.", "r²SCAN+rVV10": 1.54, "HSE06-D3(BJ)": 1.44, "rev-vdW-DF2": 1.12, "RPBE": 0.23, "ωB97M-V": 1.62}, {"member": "PEt₃", "note": "[surface] + PEt₃ → [vacancy] + ZrF₄(PEt₃). It starts from a rebuilt surface, 0.85 eV below the prepared one in r²SCAN+rVV10, in which the Zr atom has already come out onto the surface, 6.4 Å from its site, and has 6 F as neighbours. An O and an F have also traded sites 8 Å from that atom, which gives 0.2 eV of that gain. The whole face can rebuild to a lower form. Its own record lists a doubt.", "r²SCAN+rVV10": 1.67, "HSE06-D3(BJ)": 1.48, "rev-vdW-DF2": 1.25, "RPBE": 0.38, "ωB97M-V": 1.77}, {"member": "PMe₃", "note": "[surface] + PMe₃ → [vacancy] + ZrF₄(PMe₃). It starts from a rebuilt surface, 0.85 eV below the prepared one in r²SCAN+rVV10, in which the Zr atom has already come out onto the surface, 6.4 Å from its site, and has 6 F as neighbours. An O and an F have also traded sites 8 Å from that atom, which gives 0.2 eV of that gain. The whole face can rebuild to a lower form. Its own record lists a doubt.", "r²SCAN+rVV10": 1.74, "HSE06-D3(BJ)": 1.55, "rev-vdW-DF2": 1.31, "RPBE": 0.37, "ωB97M-V": 1.84}, {"member": "THF", "note": "[surface] + THF → [vacancy] + ZrF₄(THF). It starts from a rebuilt surface, 0.85 eV below the prepared one in r²SCAN+rVV10, in which the Zr atom has already come out onto the surface, 6.4 Å from its site, and has 6 F as neighbours. An O and an F have also traded sites 8 Å from that atom, which gives 0.2 eV of that gain. The whole face can rebuild to a lower form. Its own record lists a doubt.", "r²SCAN+rVV10": 1.61, "HSE06-D3(BJ)": 1.53, "rev-vdW-DF2": 1.2, "RPBE": 0.41, "ωB97M-V": 1.67}, {"member": "TMEDA", "note": "[surface] + TMEDA → [vacancy] + ZrF₄(TMEDA). It starts from a rebuilt surface, 0.85 eV below the prepared one in r²SCAN+rVV10, in which the Zr atom has already come out onto the surface, 6.4 Å from its site, and has 6 F as neighbours. An O and an F have also traded sites 8 Å from that atom, which gives 0.2 eV of that gain. The whole face can rebuild to a lower form. Its own record lists a doubt.", "r²SCAN+rVV10": 0.61, "HSE06-D3(BJ)": 0.63, "rev-vdW-DF2": 0.34, "RPBE": -0.01, "ωB97M-V": 0.63}, {"member": "py", "note": "[surface] + pyridine → [vacancy] + ZrF₄(py). It starts from a rebuilt surface, 0.85 eV below the prepared one in r²SCAN+rVV10, in which the Zr atom has already come out onto the surface, 6.4 Å from its site, and has 6 F as neighbours. An O and an F have also traded sites 8 Å from that atom, which gives 0.2 eV of that gain. The whole face can rebuild to a lower form. Its own record lists a doubt.", "r²SCAN+rVV10": 1.53, "HSE06-D3(BJ)": 1.4, "rev-vdW-DF2": 1.09, "RPBE": 0.25, "ωB97M-V": 1.58}], "agreement": {"margin": 0.03, "all methods but RPBE": {"on_each_member's_sign": {"agree": 11, "disagree": 0}, "on_each_pair's_order": {"agree": 49, "disagree": 1, "too_close_to_tell": 5}}, "all methods": {"on_each_member's_sign": {"agree": 10, "disagree": 0, "too_close_to_tell": 1}, "on_each_pair's_order": {"agree": 35, "disagree": 12, "too_close_to_tell": 8}}, "HSE06-D3(BJ) against r²SCAN+rVV10": {"on_each_member's_sign": {"agree": 11, "disagree": 0}, "on_each_pair's_order": {"agree": 49, "disagree": 1, "too_close_to_tell": 5}, "mean_difference": -0.103, "mean_absolute_difference_as_percent_of_the_mean_size": 7.4, "mean_absolute_difference_in_changes_between_members_as_percent_of_their_mean_size": 19.5}, "rev-vdW-DF2 against r²SCAN+rVV10": {"on_each_member's_sign": {"agree": 11, "disagree": 0}, "on_each_pair's_order": {"agree": 53, "disagree": 0, "too_close_to_tell": 2}, "mean_difference": -0.408, "mean_absolute_difference_as_percent_of_the_mean_size": 26.2, "mean_absolute_difference_in_changes_between_members_as_percent_of_their_mean_size": 16.0}, "ωB97M-V against r²SCAN+rVV10": {"on_each_member's_sign": {"agree": 11, "disagree": 0}, "on_each_pair's_order": {"agree": 53, "disagree": 0, "too_close_to_tell": 2}, "mean_difference": 0.0645, "mean_absolute_difference_as_percent_of_the_mean_size": 4.1, "mean_absolute_difference_in_changes_between_members_as_percent_of_their_mean_size": 6.6}, "RPBE against r²SCAN+rVV10": {"on_each_member's_sign": {"agree": 10, "disagree": 0, "too_close_to_tell": 1}, "on_each_pair's_order": {"agree": 36, "disagree": 11, "too_close_to_tell": 8}, "mean_difference": -1.21, "mean_absolute_difference_as_percent_of_the_mean_size": 77.8, "mean_absolute_difference_in_changes_between_members_as_percent_of_their_mean_size": 67.4}}}]}